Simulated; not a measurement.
{"series": "Pairs of an interstitial H with a defect on a site of O in polar Hf0.5Zr0.5O2 with its cations ordered, at the charge -2", "what_changes": "the partner", "about": "These values are gathered from the members' own records, and the series may have further members that aren't given here. A pair of members is compared in the methods that have both. The methods disagree on it if two put it in opposite orders, each by more than any stated margin, and it's otherwise too close to tell if one is within that margin. Signs are counted likewise. A percentage is null where the mean size is within the margin. Agreement between methods doesn't show that they're right.", "quantities": [{"quantity": "the relaxation volume with the Fermi level tied to the valence band's edge, in Å³", "methods_and_checks": ["Plane-wave PAW DFT, from supercells' stresses, with each method on its own lattice. Against measurements, and as a share of their mean size, HSE06 missed the volumes of 12 dopants in Si, Ge, GaAs and diamond by 20% on average, the pressure shifts of 16 levels in Si, Ge, GaAs and InP by 19%, and the traceless dipoles of 6 defects in Si and diamond by 26%, with every clear sign right. Most of those levels' shifts are largely the band's own. No other host was checked, and so no oxide or nitride."], "members": [{"member": "F on a site of O", "HSE06": 6.9, "DD-r²SCAN": 6.9, "r²SCAN": 7.1}, {"member": "a vacancy of O", "HSE06": 2.2, "DD-r²SCAN": 2.5, "r²SCAN": 2.3}], "agreement": {"margin": 0.7, "all methods": {"on_each_member's_sign": {"agree": 2, "disagree": 0}, "on_each_pair's_order": {"agree": 1, "disagree": 0}}, "DD-r²SCAN against HSE06": {"on_each_member's_sign": {"agree": 2, "disagree": 0}, "on_each_pair's_order": {"agree": 1, "disagree": 0}, "mean_difference": 0.15, "mean_absolute_difference_as_percent_of_the_mean_size": 3.3, "mean_absolute_difference_in_changes_between_members_as_percent_of_their_mean_size": 6.4}, "r²SCAN against HSE06": {"on_each_member's_sign": {"agree": 2, "disagree": 0}, "on_each_pair's_order": {"agree": 1, "disagree": 0}, "mean_difference": 0.15, "mean_absolute_difference_as_percent_of_the_mean_size": 3.3, "mean_absolute_difference_in_changes_between_members_as_percent_of_their_mean_size": 2.1}}}]}